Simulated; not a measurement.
{"formula": "Sr6Si5N2", "space_group": "Pmmn", "property": "orbital make-up of the electronic states", "method": {"name": "r²SCAN, with Löwdin's projections of the states", "program": "our DFT code", "known_error": "In our tests on 61 crystals, our DFT code and VASP agreed within 0.05 eV on a centre and 1 point on a share nine times in ten, but another choice of orbitals often changes a share by 10 to 60% of itself, and typically moves a centre by 0.1 eV, or by 0.3 for an early metal's d and 0.7 for a metal's p."}, "notes": ["Our DFT code projects the states on free atoms' orbitals, made orthogonal by Löwdin's method, and our own script averages over energy, so counts and shares are approximate.", "A shell's centre is the mean energy of the middle 80% of its filled states, over all its element's atoms, and its marks are the means around their 10% and 90% points. Its count includes its share of the bonds, so a formally empty shell has one too.", "What a shell has below the lowest energy that is counted, as in the 2s bands of N, O and F, is left out, so its count can be short.", "Energies are from the Fermi level, and states are counted down to −12 eV. A shell may have gaps between its marks, so its centre is a mean and needn't be a level. Weight in a distant band can pull a mark far out, and the centre too.", "Densities of states are of both spins, and are converged to about 5%, except beside narrow peaks and in dips. Those at the Fermi level are averaged over about 0.1 eV, so beside a steep edge they take in its tail.", "The rest of the states lies in shells that aren't named, such as most elements' outer s, or in no orbital, as between the atoms. Most metals' empty p shells aren't projected on, so their neighbours' counts and shares take in part of that weight.", "The empty d shell of Sr is projected on for the shares, and not for the counts.", "The d shell of Sr is wide enough to take in part of the neighbours' states, so its weight at the Fermi level can be too high."], "structure": {"origin_choice": 2, "cell": {"a": 3.959, "b": 17.862, "c": 9.069}, "sites": [["Sr", "2a", 0.25, 0.25, 0.2506], ["Sr", "2b", 0.25, 0.75, 0.1495], ["Sr", "4e", 0.25, 0.0658, 0.8866], ["Sr", "4e", 0.25, 0.6107, 0.4655], ["Si", "2a", 0.25, 0.25, 0.5982], ["Si", "4e", 0.25, 0.058, 0.2575], ["Si", "4e", 0.25, 0.6172, 0.8491], ["N", "4e", 0.25, 0.1699, 0.7071]], "relaxed_in": "r²SCAN", "starting_structure": "a guess, made by putting other elements into another crystal's structure, and relaxing or resizing it with learned potentials"}, "values": {"filled_shells": {"Si 3p": {"electrons_per_atom": 3.3, "centre_eV": -2.59, "lower_mark_eV": -5.9, "upper_mark_eV": -0.8}, "N 2p": {"electrons_per_atom": 4.6, "centre_eV": -3.35, "lower_mark_eV": -5.4, "upper_mark_eV": -1.8}}, "states_at_the_fermi_level_per_eV_per_atom": 0.13, "mean_states_per_eV_per_atom_in_ranges_from_the_fermi_level": {"−1.5 to 0 eV": 0.31, "−0.3 to 0 eV": 0.12, "0 to 0.3 eV": 0.19, "0 to 1.5 eV": 0.37}, "shares_at_the_fermi_level_percent": {"Sr 4d": 48, "Si 3p": 40, "N 2p": 6, "the rest": 6}, "states_at_the_fermi_level_per_eV_per_atom_of_its_element": {"Sr 4d": 0.14, "Si 3p": 0.14, "N 2p": 0.048}}, "ground_state": {"method": "r²SCAN", "program": "our DFT code", "energy_above_hull_meV_per_atom": 47, "magnetic_order": "none"}, "notes_on_the_results": {"notes": ["Within 1.5 eV of the Fermi level the density of states, per eV and atom and averaged over about 0.1 eV, is highest (0.55) at the lower end of that range. Within 1.5 eV of the Fermi level it is lowest (0.12) at −0.20 eV."]}, "run_times": {"this_property": ["Our DFT code, r²SCAN single point with density of states, 2 runs (26 atoms, 108 k-points, 544-point k-mesh for the density of states): 89 to 90 s each on 16 vCPUs (AMD EPYC).", "Of these, the runs added for the analysis of the shells (methods run: r²SCAN) used 24 vCPU-minutes.", "Of these, the runs added for the analysis of the Fermi level (methods run: r²SCAN) used 24 vCPU-minutes.", "A calculation may also rest on runs that weren't added for it."]}}